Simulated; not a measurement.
{"material": "P6₃/mmc Ru(10-10) on Pnnm FeAs₂(010)", "family": "metals on semiconductors and insulators", "design": {"substrate": "FeAs2", "film": "Ru", "fit": 1}, "method": "One abrupt interface between two stoichiometric slabs in vacuum, at 0 K, with the film strained to the substrate. Indices are on the axes of each space group's standard setting. Each crystal was relaxed beforehand in r²SCAN+rVV10 in VASP. The learned potential PET-MAD ranked its faces and endings, and with D3 chose the arrangement, and but for magnetic metals and some other magnets set the film's thinning and inner displacements and each slab's far face, which DFT holds as they are. r²SCAN+rVV10 in our DFT code (PAW, 480 eV, dipole correction) relaxed up to 6 Å on each side of the interface, and the same atoms of each slab alone, for up to three pairs of endings. The values are those of the pair with the highest work of separation less the cost of its two cuts, which is the potential's less what the bare slabs gain in DFT. Band edges are those of the unstrained bulk crystals in HSE06, plus any spin–orbit shift from r²SCAN in VASP, lined up by the atoms' potentials in each slab's middle, and followed to the interface along any field there.", "check_against_measurements": {"summary": "The barriers were compared with published measurements on 249 pairs, whatever face was measured and with a pair's two barriers related by its measured gap, and were 0.45 eV off for electrons and 0.53 for holes (root mean square), with the largest misses on wide gaps. Their differences between two substrates under one metal beat predicting none, though for electrons only narrowly without the gaps of over 5 eV, but those between two metals on one substrate didn't: they were 0.44 eV off against 0.38, though 70% of those measured at 0.2 eV or more had the right sign. The works were compared with those of 62 pairs, mostly from liquid drops on ceramics or glass and then raised by 28% (the median by which the solid metals' calculated surface energies exceed their liquids' measured surface tensions), and were 0.76 J/m² too high on average, most of all on nitrides, SiC and diamond, and their differences were worse than predicting none (1.04 against 0.54 J/m²). The dipole is unchecked. Where two metals' barriers were calculated to differ by 0.65 eV or more, the measured difference was typically a third of that, so a ranking of metals is the calculation's, and may not hold in real contacts. The 25 electron barriers that were calculated at 0.6 eV or less, with 1.5 eV or more for holes, were 0.5 eV too low on average. About a fifth of the library was added after this comparison: most of its magnets, ordered alloys and semimetals, every crystal of over 24 atoms, and those with Pr, Nd or a noble gas. Eleven electron barriers with those metals, seven of them Cr's, were then 0.77 eV off, or 0.43 without Cr on BN, which was 2.2 eV too low. Three more were stopped unfinished.", "properties": {"electron barrier": {"bar": "missed, with an error in a change of substrate of 0.63 eV, against a bar of 0.40 and 1.31 for predicting no change", "least_change_taken_as_resolved": "0.65 eV"}, "hole barrier": {"bar": "missed, with an error in a change of substrate of 0.80 eV, against a bar of 0.40 and 1.71 for predicting no change", "least_change_taken_as_resolved": "0.8 eV"}}, "failed": {"a barrier's change between two metals on one substrate": "an error of 0.44 eV, against a bar of 0.40 and 0.38 for predicting no change", "work of separation": "an error in a change of 1.04 J/m², against a bar of 0.45 and 0.54 for predicting no change"}}, "known_limit": "Against measurements of liquid metals on crystals with a gap, this method's works of separation did worse than predicting no change. They are those of ideal, clean faces, and can be many times the measured ones, above all on diamond, SiC and nitrides.", "warnings": ["FeAs₂ is taken to have no magnetic order, and so has no spin here, whether or not r²SCAN would give it a moment.", "Nothing tests how far the two crystals would react in time, or whether this interface could be grown. Other faces, endings or oxygen contents can give very different values."], "caution": "Some of these results are doubtful; see the notes after them.", "substrate": {"formula": "FeAs2", "space_group": "Pnnm", "lattice_lengths_A": [5.241, 5.952, 2.864], "face": "(010)", "cells_in_the_ending": 1, "outer_planes_before_relaxing": "As, Fe at 0.8 Å, As at 1.6 Å, As at 3.0 Å", "on_the_relaxed_bare_face": "each element's outermost atom lies at a depth of 0.0 Å for As and 1.0 Å for Fe", "hse06_gap_eV": 1.32, "r2scan_rvv10_gap_without_spin_orbit_coupling_eV": 0.52, "spin_orbit_coupling_included": true, "bare_ionisation_energy_eV": 5.91, "bare_electron_affinity_eV": 4.58}, "film": {"formula": "Ru", "space_group": "P6_3/mmc", "lattice_lengths_A": [2.699, 2.699, 4.267], "face": "(10-10)", "cells_in_the_ending": 1, "outer_planes_before_relaxing": "Ru, Ru at 0.8 Å, Ru at 2.3 Å", "note": "The lattice lengths are the unstrained crystal's, and the bare levels the strained film's.", "bare_work_function_eV": 4.91}, "fit": "4 cells of Ru(10-10) on 3 of FeAs₂(010), with [1-210] along [100], in 45.0 Å² and 112 atoms; the film is strained by +0.7% and −2.9% in the plane and +0.9% along its normal", "values": {"electron_barrier_eV": 0.38, "hole_barrier_eV": 0.94, "work_of_separation_J_per_m2": 3.05, "shortest_distance_across_A": 2.32, "interface_dipole_eV": -0.06}, "standard_errors": {"electron_barrier_eV": 0.2, "hole_barrier_eV": 0.2, "interface_dipole_eV": 0.2}, "definitions": {"electron_barrier_eV": "The substrate's conduction edge less the Fermi level.", "hole_barrier_eV": "The Fermi level less the substrate's valence edge.", "work_of_separation_J_per_m2": "The energy to part the interface into two relaxed slabs, with the film still strained.", "shortest_distance_across_A": "The shortest distance between an atom of the substrate and one of the film.", "interface_dipole_eV": "How far joining raises the film's levels against the substrate's, from where a common vacuum level puts them.", "standard_errors": "Rough allowances for tied endings, a field in a slab, charge in r²SCAN's bands or a semimetal's gap on the k-mesh. They aren't statistical, and leave out the method's own error."}, "search": ["the learned potential PET-MAD, with D3's dispersion, relaxed 32 placings, and has a work of separation of 3.39 J/m² for this one", "FeAs₂ ends, before relaxing and in one cell of its face, in As, Fe at 0.8 Å, As at 1.6 Å, As at 3.0 Å", "Ru ends, before relaxing and in one cell of its face, in Ru, Ru at 0.8 Å, Ru at 2.3 Å"], "other_endings": [], "bonding": "shortest distance across 2.32 Å (Ru–As, the film's atom first); contacts within 1.17 times their covalent radii and 0.7 Å of both atoms' shortest: Ru–As 17.8 per nm² at 2.32–2.76 Å, Ru–Fe 13.3 per nm² at 2.59–3.17 Å", "structure": {"cell_A": [[0.0, 5.241, 0.0], [-8.591, 0.0, 0.0], [0.0, 0.0, 48.0]], "symbols": "As Fe As As Fe As As Fe As As Fe As As Fe As As Fe As As Fe As As Fe As As Fe As As Fe As As Fe As As Fe As As Fe As As Fe As As Fe As As Fe As As Fe As As Fe As As Fe As As Fe As As Fe As As Fe As As Fe As As Fe As Ru Ru Ru Ru Ru Ru Ru Ru Ru Ru Ru Ru Ru Ru Ru Ru Ru Ru Ru Ru Ru Ru Ru Ru Ru Ru Ru Ru Ru Ru Ru Ru Ru Ru Ru Ru Ru Ru Ru Ru", "substrate_atoms": 72, "positions_from_the_learned_potential_A": [[-5.72, 4.29, 7.02], [-4.3, 2.69, 7.98], [-5.72, 0.96, 8.67], [-4.29, 3.56, 10.05], [-5.72, 0.0, 10.84], [-4.29, 1.67, 11.66], [-5.73, 4.31, 12.98], [-4.3, 2.62, 13.8], [-5.73, 0.94, 14.61], [-4.3, 3.56, 15.95], [-5.73, 0.0, 16.77], [-4.3, 1.69, 17.59], [-5.73, 4.31, 18.93], [-4.3, 2.62, 19.75], [-5.73, 0.94, 20.57], [-4.3, 3.56, 21.91], [-5.73, 0.0, 22.72], [-4.3, 1.69, 23.54], [-5.75, 4.28, 24.84], [-4.3, 2.63, 25.65], [-5.75, 0.92, 26.45], [-4.3, 3.76, 27.63], [-5.66, 0.01, 28.69], [-4.3, 1.81, 28.98], [-2.86, 4.29, 7.02], [-1.43, 2.69, 7.98], [-2.86, 0.96, 8.67], [-1.43, 3.56, 10.05], [-2.86, 0.0, 10.84], [-1.43, 1.67, 11.66], [-2.86, 4.31, 12.98], [-1.43, 2.62, 13.8], [-2.86, 0.94, 14.61], [-1.43, 3.56, 15.95], [-2.86, 0.0, 16.77], [-1.43, 1.69, 17.59], [-2.86, 4.31, 18.93], [-1.43, 2.62, 19.75], [-2.86, 0.94, 20.57], [-1.43, 3.56, 21.91], [-2.86, 0.0, 22.72], [-1.43, 1.69, 23.54], [-2.85, 4.28, 24.84], [-1.43, 2.62, 25.71], [-2.84, 0.92, 26.45], [-1.44, 3.64, 27.83], [-2.93, 0.01, 28.69], [-1.5, 1.71, 29.41], [-8.59, 4.29, 7.02], [-7.16, 2.69, 7.98], [-8.59, 0.96, 8.67], [-7.16, 3.56, 10.05], [-8.59, 0.0, 10.84], [-7.16, 1.67, 11.66], [0.0, 4.31, 12.98], [-7.16, 2.62, 13.8], [0.0, 0.94, 14.61], [-7.16, 3.56, 15.95], [0.0, 0.0, 16.77], [-7.16, 1.69, 17.59], [0.0, 4.31, 18.93], [-7.16, 2.62, 19.75], [0.0, 0.94, 20.57], [-7.16, 3.56, 21.91], [0.0, 0.0, 22.72], [-7.16, 1.69, 23.54], [-0.0, 4.3, 24.88], [-7.16, 2.62, 25.71], [-0.0, 0.92, 26.52], [-7.16, 3.64, 27.83], [-0.0, 5.2, 28.67], [-7.09, 1.71, 29.41], [-2.15, 2.1, 40.98], [-4.29, 0.79, 40.29], [-2.14, 0.79, 38.77], [-4.29, 4.72, 37.98], [-2.15, 2.11, 36.4], [-4.29, 0.8, 35.59], [-2.15, 0.79, 34.03], [-4.3, 4.7, 33.31], [-2.16, 2.14, 31.76], [-4.3, 0.73, 31.04], [-6.44, 2.1, 40.98], [-8.59, 0.79, 40.29], [-6.44, 0.79, 38.77], [-8.59, 4.72, 37.98], [-6.44, 2.11, 36.4], [-8.59, 0.79, 35.59], [-6.44, 0.79, 34.03], [-8.59, 4.69, 33.27], [-6.44, 2.14, 31.75], [-0.0, 0.77, 31.1], [-2.15, 4.72, 40.98], [-4.29, 3.41, 40.29], [-2.14, 3.41, 38.77], [-4.29, 2.1, 37.98], [-2.15, 4.73, 36.4], [-4.29, 3.41, 35.63], [-2.15, 3.42, 34.07], [-4.3, 2.13, 33.24], [-2.17, 4.71, 31.72], [-4.3, 3.48, 30.79], [-6.44, 4.72, 40.98], [-8.59, 3.41, 40.29], [-6.44, 3.41, 38.77], [-8.59, 2.1, 37.98], [-6.44, 4.73, 36.4], [-8.59, 3.42, 35.65], [-6.44, 3.42, 34.07], [-0.0, 2.12, 33.3], [-6.42, 4.71, 31.72], [-0.0, 3.49, 30.85]], "relaxed_positions_A": [[-5.72, 4.29, 7.02], [-4.3, 2.69, 7.98], [-5.72, 0.96, 8.67], [-4.29, 3.56, 10.05], [-5.72, 0.0, 10.84], [-4.29, 1.67, 11.66], [-5.73, 4.31, 12.98], [-4.3, 2.62, 13.8], [-5.73, 0.94, 14.61], [-4.3, 3.56, 15.95], [-5.73, 0.0, 16.77], [-4.3, 1.69, 17.59], [-5.73, 4.31, 18.93], [-4.3, 2.62, 19.75], [-5.73, 0.94, 20.57], [-4.3, 3.56, 21.91], [-5.73, 0.0, 22.72], [-4.3, 1.69, 23.54], [-5.74, 4.29, 24.86], [-4.3, 2.63, 25.65], [-5.74, 0.93, 26.48], [-4.3, 3.72, 27.67], [-5.64, 0.01, 28.67], [-4.3, 1.82, 29.06], [-2.86, 4.29, 7.02], [-1.43, 2.69, 7.98], [-2.86, 0.96, 8.67], [-1.43, 3.56, 10.05], [-2.86, 0.0, 10.84], [-1.43, 1.67, 11.66], [-2.86, 4.31, 12.98], [-1.43, 2.62, 13.8], [-2.86, 0.94, 14.61], [-1.43, 3.56, 15.95], [-2.86, 0.0, 16.77], [-1.43, 1.69, 17.59], [-2.86, 4.31, 18.93], [-1.43, 2.62, 19.75], [-2.86, 0.94, 20.57], [-1.43, 3.56, 21.91], [-2.86, 0.0, 22.72], [-1.43, 1.69, 23.54], [-2.85, 4.29, 24.86], [-1.43, 2.62, 25.72], [-2.85, 0.93, 26.48], [-1.44, 3.62, 27.88], [-2.95, 0.01, 28.67], [-1.52, 1.7, 29.49], [-8.59, 4.29, 7.02], [-7.16, 2.69, 7.98], [-8.59, 0.96, 8.67], [-7.16, 3.56, 10.05], [-8.59, 0.0, 10.84], [-7.16, 1.67, 11.66], [0.0, 4.31, 12.98], [-7.16, 2.62, 13.8], [0.0, 0.94, 14.61], [-7.16, 3.56, 15.95], [0.0, 0.0, 16.77], [-7.16, 1.69, 17.59], [0.0, 4.31, 18.93], [-7.16, 2.62, 19.75], [0.0, 0.94, 20.57], [-7.16, 3.56, 21.91], [0.0, 0.0, 22.72], [-7.16, 1.69, 23.54], [-0.0, 4.31, 24.9], [-7.16, 2.62, 25.72], [-0.0, 0.93, 26.56], [-7.15, 3.62, 27.88], [-0.0, 5.19, 28.7], [-7.07, 1.7, 29.49], [-2.15, 2.1, 41.08], [-4.3, 0.79, 40.39], [-2.15, 0.79, 38.87], [-4.3, 4.72, 38.08], [-2.15, 2.1, 36.5], [-4.29, 0.8, 35.7], [-2.15, 0.79, 34.12], [-4.3, 4.7, 33.42], [-2.16, 2.14, 31.82], [-4.3, 0.71, 31.1], [-6.45, 2.1, 41.08], [-8.59, 0.79, 40.39], [-6.44, 0.79, 38.87], [-8.59, 4.72, 38.08], [-6.44, 2.1, 36.5], [-8.59, 0.8, 35.7], [-6.44, 0.79, 34.12], [-8.59, 4.71, 33.36], [-6.43, 2.14, 31.82], [-0.0, 0.77, 31.15], [-2.15, 4.72, 41.08], [-4.3, 3.41, 40.39], [-2.15, 3.41, 38.87], [-4.3, 2.1, 38.08], [-2.15, 4.72, 36.5], [-4.29, 3.41, 35.73], [-2.15, 3.41, 34.14], [-4.3, 2.11, 33.34], [-2.17, 4.7, 31.82], [-4.3, 3.47, 30.93], [-6.45, 4.72, 41.08], [-8.59, 3.41, 40.39], [-6.44, 3.41, 38.87], [-8.59, 2.1, 38.08], [-6.44, 4.72, 36.5], [-8.59, 3.41, 35.73], [-6.44, 3.41, 34.14], [-0.0, 2.12, 33.39], [-6.42, 4.7, 31.82], [-0.0, 3.49, 30.95]], "largest_force_eV_per_A": 0.044}, "notes_on_the_results": {"warnings": ["Alone, the slab of FeAs₂ has states deep in its gap, as a face that isn't fully reconstructed does. Its bare levels, the dipole and the work may therefore be far from a real surface's, and so may the line-up where the crystals hardly bond.", "The Fermi level has reached r²SCAN's own conduction band, whose carriers hold it back, so the barriers are less sure. The edges are read just behind the relaxed atoms."]}, "run_times": ["structure search with the learned potential PET-MAD and D3 (112 atoms): 170 s on 16 vCPUs (AMD EPYC).", "r²SCAN+rVV10 potentials and edges of a bulk crystal in our DFT code (6 atoms): 11 s on 16 vCPUs (AMD EPYC).", "HSE06 band edges of a bulk crystal in our DFT code (6 atoms): 8 s on 16 vCPUs (AMD EPYC).", "r²SCAN+rVV10 relaxation of a slab in our DFT code, 3 runs (40 to 112 atoms): 48 to 555 s each on 16 vCPUs (AMD EPYC, Intel Xeon).", "r²SCAN+rVV10 single point of a slab in our DFT code, 3 runs (40 to 112 atoms): 44 to 379 s each on 16 vCPUs (AMD EPYC, Intel Xeon)."]}